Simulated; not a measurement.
{"material": "Fm-3m Rb₂Te(110) on F-43m InAs(110)", "family": "junctions of semiconductors and insulators", "design": {"substrate": "InAs", "film": "Rb2Te", "fit": 1}, "method": "One abrupt interface between two stoichiometric slabs in vacuum, at 0 K, with the film strained to the substrate. Indices are on the axes of each space group's standard setting. Each crystal was relaxed beforehand in r²SCAN+rVV10 in VASP. The learned potential PET-MAD ranked its faces and endings, and with D3 chose the arrangement, and but for magnetic metals and some other magnets set the film's thinning and inner displacements and each slab's far face, which DFT holds as they are. r²SCAN+rVV10 in our DFT code (PAW, 480 eV, dipole correction) relaxed up to 6 Å on each side of the interface, and the same atoms of each slab alone, for up to three pairs of endings. The values are those of the pair with the highest work of separation less the cost of its two cuts, which is the potential's less what the bare slabs gain in DFT. Band edges are those of the unstrained bulk crystals in HSE06, plus any spin–orbit shift from r²SCAN in VASP, lined up by the atoms' potentials in each slab's middle, and followed to the interface along any field there.", "check_against_measurements": {"summary": "The valence offsets were compared with published measurements on 103 pairs, whatever face was measured, and the conduction offsets on 40, many of them derived from measured gaps. They were 0.91 and 0.93 eV off (root mean square). Half of the valence offsets were within 0.38 eV, but 19 missed by over 1 eV, and the worst by 3.9 eV. Sorted afterwards, those with a face that is said to be made neutral by a partly filled plane, or with a warning of a field, did no better than predicting no change, and those with a gap of over 6 eV were about 1.2 eV off. The work and the dipole are unchecked. About a fifth of the library was added after this comparison: most of its magnets, ordered alloys and semimetals, every crystal of over 24 atoms, and those with Pr, Nd or a noble gas.", "properties": {"valence offset": {"bar": "missed, with a mean error in a change of 0.92 eV, against a bar of 0.35 and 1.76 for predicting no change", "least_change_taken_as_resolved": "0.95 eV"}, "conduction offset": {"bar": "missed, with a mean error in a change of 0.70 eV, against a bar of 0.35 and 1.42 for predicting no change", "least_change_taken_as_resolved": "0.95 eV"}}}, "known_limit": "Our DFT code often warns that a k-mesh, which is shifted off Γ, lacks the crystal's symmetry. For 107 bulk crystals with that warning, the HSE06 gaps were within 0.1 eV of VASP's. Its effect on the slabs is untested.", "warnings": ["Nothing tests how far the two crystals would react in time, or whether this interface could be grown. Other faces, endings or oxygen contents can give very different values."], "caution": "Some of these results are doubtful; see the notes after them.", "substrate": {"formula": "InAs", "space_group": "F-43m", "lattice_lengths_A": [6.088, 6.088, 6.088], "face": "(110)", "cells_in_the_ending": 1, "outer_planes_before_relaxing": "InAs, InAs at 2.2 Å", "on_the_relaxed_bare_face": "each element's outermost atom lies at a depth of 0.0 Å for As and 0.7 Å for In", "hse06_gap_eV": 0.29, "r2scan_rvv10_gap_without_spin_orbit_coupling_eV": 0.12, "spin_orbit_coupling_included": true, "bare_ionisation_energy_eV": 5.13, "bare_electron_affinity_eV": 4.84}, "film": {"formula": "Rb2Te", "space_group": "Fm-3m", "lattice_lengths_A": [8.488, 8.488, 8.488], "face": "(110)", "cells_in_the_ending": 1, "outer_planes_before_relaxing": "Rb₂Te, Rb₂Te at 3.0 Å", "on_the_relaxed_bare_face": "each element's outermost atom lies at a depth of 0.0 Å for Rb and 0.1 Å for Te", "note": "The lattice lengths are the unstrained crystal's, and the bare levels the strained film's.", "hse06_gap_eV": 2.52, "r2scan_rvv10_gap_without_spin_orbit_coupling_eV": 2.21, "spin_orbit_coupling_included": true, "bare_ionisation_energy_eV": 4.21, "bare_electron_affinity_eV": 1.69}, "fit": "1 cell of Rb₂Te(110) on 2 of InAs(110), with [1-10] along [001], in 52.4 Å² and 62 atoms; the film is strained by +1.4% and +1.4% in the plane and −1.1% along its normal", "values": {"valence_offset_eV": -0.93, "conduction_offset_eV": 1.3, "work_of_separation_J_per_m2": 0.52, "shortest_distance_across_A": 2.85, "interface_dipole_eV": -1.84, "alignment": "straddling (type I), with the lower conduction edge in InAs and the higher valence edge in InAs"}, "standard_errors": {}, "definitions": {"valence_offset_eV": "The film's valence edge less the substrate's.", "conduction_offset_eV": "The film's conduction edge less the substrate's.", "work_of_separation_J_per_m2": "The energy to part the interface into two relaxed slabs, with the film still strained.", "shortest_distance_across_A": "The shortest distance between an atom of the substrate and one of the film.", "interface_dipole_eV": "How far joining raises the film's levels against the substrate's, from where a common vacuum level puts them."}, "search": ["the learned potential PET-MAD, with D3's dispersion, relaxed 32 placings, and has a work of separation of 0.54 J/m² for this one", "InAs ends, before relaxing and in one cell of its face, in InAs, InAs at 2.2 Å", "Rb₂Te ends, before relaxing and in one cell of its face, in Rb₂Te, Rb₂Te at 3.0 Å"], "other_endings": [], "bonding": "shortest distance across 2.85 Å (Te–In, the film's atom first); contacts within 1.17 times their covalent radii and 0.7 Å of both atoms' shortest: Te–In 1.9 per nm² at 2.85 Å, Rb–As 5.7 per nm² at 3.31–3.68 Å, Rb–In 1.9 per nm² at 3.81 Å", "structure": {"cell_A": [[0.0, 6.088, 0.0], [-8.609, 0.0, 0.0], [0.0, 0.0, 53.76]], "symbols": "In As In As In As In As In As In As In As In As In As In As In As In As In As In As In As In As In As In As In As In As In As In As Rb Rb Te Rb Rb Te Rb Rb Te Rb Rb Te Rb Rb Te Rb Rb Te", "substrate_atoms": 44, "positions_from_the_learned_potential_A": [[-4.3, 0.43, 8.12], [-2.15, 1.72, 7.38], [-2.14, 3.03, 9.69], [-4.3, 4.55, 9.82], [-4.3, 0.02, 11.97], [-2.15, 1.55, 11.91], [-2.15, 3.04, 14.09], [-4.3, 4.57, 14.09], [-0.0, 6.09, 16.24], [-2.15, 1.52, 16.24], [-2.15, 3.04, 18.39], [-0.0, 4.57, 18.39], [-4.3, 0.0, 20.54], [-2.15, 1.52, 20.54], [-2.15, 3.04, 22.7], [-4.3, 4.57, 22.7], [-4.3, 0.02, 24.8], [-2.14, 1.54, 24.86], [-2.09, 3.02, 27.06], [-4.3, 4.49, 26.92], [-4.37, 0.45, 28.5], [-2.19, 1.62, 29.3], [-8.61, 0.43, 8.12], [-6.45, 1.72, 7.38], [-6.45, 3.03, 9.69], [-8.6, 4.55, 9.82], [-8.61, 0.02, 11.97], [-6.45, 1.55, 11.91], [-6.46, 3.04, 14.09], [0.0, 4.57, 14.09], [-4.3, 6.09, 16.24], [-6.46, 1.52, 16.24], [-6.46, 3.04, 18.39], [-4.3, 4.57, 18.39], [0.0, 0.0, 20.54], [-6.46, 1.52, 20.54], [-6.46, 3.04, 22.7], [0.0, 4.57, 22.7], [-0.01, 6.08, 24.85], [-6.47, 1.52, 24.84], [-6.52, 3.03, 27.01], [-0.01, 4.61, 27.05], [-8.57, 0.11, 29.17], [-6.47, 1.72, 29.28], [-1.72, 5.71, 46.37], [-5.66, 5.72, 46.38], [-3.69, 2.67, 46.24], [-5.88, 2.67, 43.39], [-1.49, 2.67, 43.4], [-8.0, 5.71, 43.53], [-1.55, 5.71, 40.48], [-5.82, 5.71, 40.48], [-3.68, 2.66, 40.48], [-5.85, 2.66, 37.51], [-1.51, 2.66, 37.51], [-7.99, 5.71, 37.51], [-1.67, 5.6, 34.71], [-5.81, 5.79, 34.49], [-3.69, 2.66, 34.57], [-4.57, 3.76, 31.08], [-0.87, 2.16, 32.28], [-8.03, 5.14, 31.76]], "relaxed_positions_A": [[-4.3, 0.43, 8.12], [-2.15, 1.72, 7.38], [-2.14, 3.03, 9.69], [-4.3, 4.55, 9.82], [-4.3, 0.02, 11.97], [-2.15, 1.55, 11.91], [-2.15, 3.04, 14.09], [-4.3, 4.57, 14.09], [0.0, 6.09, 16.24], [-2.15, 1.52, 16.24], [-2.15, 3.04, 18.39], [0.0, 4.57, 18.39], [-4.3, 0.0, 20.54], [-2.15, 1.52, 20.54], [-2.15, 3.04, 22.7], [-4.3, 4.57, 22.7], [-4.3, 0.02, 24.81], [-2.15, 1.54, 24.86], [-2.09, 3.02, 27.07], [-4.3, 4.5, 26.93], [-4.37, 0.46, 28.51], [-2.19, 1.61, 29.31], [-8.61, 0.43, 8.12], [-6.45, 1.72, 7.38], [-6.45, 3.03, 9.69], [-8.6, 4.55, 9.82], [-8.61, 0.02, 11.97], [-6.45, 1.55, 11.91], [-6.46, 3.04, 14.09], [0.0, 4.57, 14.09], [-4.3, 6.09, 16.24], [-6.46, 1.52, 16.24], [-6.46, 3.04, 18.39], [-4.3, 4.57, 18.39], [0.0, 0.0, 20.54], [-6.46, 1.52, 20.54], [-6.46, 3.04, 22.7], [0.0, 4.57, 22.7], [-0.01, 6.09, 24.85], [-6.47, 1.53, 24.84], [-6.51, 3.03, 27.02], [-0.0, 4.6, 27.04], [-8.57, 0.1, 29.16], [-6.48, 1.71, 29.28], [-1.72, 5.72, 46.39], [-5.66, 5.72, 46.4], [-3.69, 2.68, 46.26], [-5.87, 2.67, 43.42], [-1.49, 2.67, 43.42], [-7.99, 5.72, 43.56], [-1.55, 5.71, 40.51], [-5.82, 5.71, 40.5], [-3.68, 2.67, 40.51], [-5.85, 2.67, 37.54], [-1.51, 2.67, 37.54], [-7.98, 5.71, 37.54], [-1.67, 5.61, 34.71], [-5.83, 5.77, 34.52], [-3.69, 2.66, 34.59], [-4.58, 3.76, 31.1], [-0.86, 2.2, 32.28], [-8.01, 5.18, 31.77]], "largest_force_eV_per_A": 0.018}, "notes_on_the_results": {"warnings": ["r²SCAN all but closes InAs's gap, so its edges are less sure.", "The joined cell has rearranged, moving an atom of Rb in Rb₂Te by 1.8 Å, and another search could end elsewhere."]}, "run_times": ["structure search with the learned potential PET-MAD and D3 (62 atoms): 125 s on 16 vCPUs (AMD EPYC).", "r²SCAN+rVV10 potentials and edges of a bulk crystal in our DFT code, 2 runs (2 to 3 atoms): 4 s each on 16 vCPUs (AMD EPYC).", "HSE06 band edges of a bulk crystal in our DFT code, 2 runs (2 to 3 atoms): 5 to 6 s each on 16 vCPUs (AMD EPYC).", "r²SCAN+rVV10 relaxation of a slab in our DFT code, 3 runs (18 to 62 atoms): 22 to 108 s each on 16 vCPUs (AMD EPYC, Intel Xeon).", "r²SCAN+rVV10 single point of a slab in our DFT code, 3 runs (18 to 62 atoms): 24 to 118 s each on 16 vCPUs (AMD EPYC, Intel Xeon)."]}